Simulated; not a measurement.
{"formula": "Fr2Ag2ZrTe4", "space_group": "C222", "property": "Bader charges", "method": {"name": "r²SCAN+rVV10, with Bader's analysis of the density", "program": "our DFT code", "known_error": "In our tests on over 100 crystals, our DFT code's and VASP's mean charges of an element differed by 0.01 e in the median, and by about 0.3 e at most, in perchlorates, where our DFT code's match a calculation with all the electrons."}, "notes": ["A Bader charge is not an oxidation state: in a salt it's usually smaller, and in an alloy it also counts how the atoms share the space.", "Our own script averages the atoms' charges, and gives any maximum of the density on a bond between two like atoms of a non-metal or metalloid to those atoms.", "The values leave out spin–orbit coupling.", "The remaining notes are on the crystal's structure and ground state.", "Nearly all the compounds of Fr from which the hull is built are copies of like elements' compounds, so a missing competing phase is likelier than usual.", "r²SCAN+rVV10 puts Cu's and Ag's filled d levels too high, so such a compound's gap is typically 0.6 to 1.1 eV too narrow, and can close."], "values": {"mean_charges_e": {"Fr": 0.78, "Ag": 0.04, "Zr": 1.68, "Te": -0.83}, "mean_basin_volumes_Å3": {"Fr": 43.1, "Ag": 24.6, "Zr": 16.8, "Te": 45.4}}, "structure": {"cell": {"a": 6.577, "b": 15.437, "c": 6.575}, "sites": [["Fr", "4k", 0.25, 0.25, 0.2611], ["Ag", "2a", 0, 0, 0], ["Ag", "2c", 0.5, 0, 0.5], ["Zr", "2b", 0, 0.5, 0], ["Te", "8l", 0.2428, 0.3965, 0.7586]], "relaxed_in": "r²SCAN+rVV10", "starting_structure": "a guess, made by putting other elements into another crystal's structure, with its cell estimated from like compounds, by learned potentials and a fit to DFT's volumes"}, "ground_state": {"method": "r²SCAN+rVV10", "program": "our DFT code", "energy_above_hull_meV_per_atom": 0, "magnetic_order": "none"}, "run_times": {"this_property": ["Our DFT code, r²SCAN+rVV10 single point with Bader charges (9 atoms, 120 k-points): 63 s on 4 vCPUs (Intel Xeon)."]}}